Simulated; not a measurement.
{"film": "amorphous Ga–Zn oxide (Ga:Zn = 2:1)", "defect": "one added O", "series": "Added O atoms in amorphous Ga–Zn oxide (Ga:Zn = 2:1), from site to site", "method": "Plane-wave PAW DFT in our DFT code, at the one k-point (¼, ¼, ¼) and at the film's own fixed lattice. r²SCAN found the structures, with the middle of a smooth cutoff at 330 eV in the searches and then at 540 eV. HSE06, DD-PBE0 and HISS are single points at those structures, at 510 eV. DD-PBE0 has 1/ε∞ = 0.313 of exact exchange, by the film's calculated ε∞, and HISS is a double range-separated hybrid. An even number of electrons was relaxed without spin, and then tested for a lower magnetic state in r²SCAN, but in the hybrids only at a peroxide's saddles with a narrow gap. \"HSE06, relaxed\" is no single point, but has each structure converged again in HSE06. At each charge DFT relaxed starting structures about the site. Where a first round of those gave a form of the wanted sort, with an even number of electrons, a learned potential proposed more. The lowest form of that sort was taken, which needn't be the lowest in the cell. Where hops were searched, it then settled, step by step, into any lower minimum that it reaches with its charge kept, either over less than 0.2 eV or, if that minimum is no hop away, by a way no higher than its lowest hop. The film wasn't annealed about it. At −2 the added O is an oxide ion like the rest, and is taken to be the one that is left over when all O are matched to the perfect film's sites by the least movement. At 0 two O are bonded, as a peroxide. The first starts lay within about 3.5 Å of the chosen O, and were followed wherever they relaxed to. The charge −1, which has one hole within 4.2 Å of the added O, was searched from their forms. A single hole counts as trapped if two atoms have at least 0.45 of its spin in r²SCAN, by Hirshfeld's moments. r²SCAN tends to spread a hole, and to distort the film too little about it. It may find none where a hybrid would, and the hybrids' single points may bind one too weakly. That, or a missed form, would make the correlation energy U too low. So a hole was also relaxed in HSE06 directly, with the metals pushed back from one O near the defect, and the spin set there. It began from r²SCAN's lowest minimum, or from the form with no hole, and r²SCAN's starts may include its result. In \"HSE06, relaxed\", levels and comparisons between sites take the lower of the two forms, unless that hole went over 4.2 Å away. Where it's over 0.1 eV the lower, those comparisons leave out the other methods' values that involve this charge, as a film's means always do. They leave out those values in every method where HSE06's hole didn't stay at the defect, and r²SCAN's lies over 0.2 eV above one that spread or went elsewhere. A hop moves the defect by over 1.5 Å, or changes which anions are bonded to each other. It keeps its charge all the way, and in r²SCAN has a barrier back of at least 0.15 eV. Ways on which the charge leaves for a band weren't aimed at, and don't count. An oxide ion often moves by pushing on the next, so any O within 3 Å of it may make that move. But where the spare's own place moves no more than 1.5 Å, it's called a rearrangement, and isn't ranked among the ion's hops. A peroxide's paths were searched without spin, so a lower one on which its two holes part would be missed. A hop's barrier is r²SCAN's highest saddle over the start, with no zero-point energy or correction for images. Where it has several, those within 0.1 eV of that one were tested too, and some lower ones, as where its prefactor is large. So was every saddle at which a peroxide's bond is over 1.6 Å long, or shared with a third O, as the hybrids raise those. Its rate adds the waiting time over any of them that lengthens the wait by a quarter or more in some method. An untested one may still be the slowest. A rate is along that one way, and counts no time in any minimum but the start. A hop's end may fall further. A single hop may be undone, so these aren't the activation energies of diffusion. Climbing-image nudged elastic bands (NEBs) ran towards the likeliest neighbouring minima. A saddle was sought at each hump, and any that converged was relaxed down both sides, until saddles, or NEBs with no hump, joined the two ends, or a few rounds had run. The lowest hops found are given, with each sort of end in turn. Rates are from harmonic transition-state theory with quantum modes and no thermal expansion, times Skodje and Truhlar's tunnelling factor for a parabolic barrier. A prefactor is one saddle's rate divided by exp(−barrier/kT), so it includes the zero-point energy, which the barrier leaves out. Every method's rate has r²SCAN's prefactor, in which any other mode within 15 cm⁻¹ of zero counts as 15. The modes are the whole cell's, at the lower cutoff. Structures and charges are r²SCAN's. A way that was still unjoined after a few rounds of NEBs was dropped, unless those put it under every joined hop, in which case more were run. In, Ga and Zn count as bonded to O, F or N within 2.65, 2.35 and 2.5 Å, and to Cl within 0.35 more. Two anions are bonded within 2.1 Å, or 2.3 with Cl. A metal's count of O leaves out an added O₂. Its bond to O is broken or made if it passes that length by 0.15 Å on both sides.", "film's_making": "The film is modelled by 8 cubic, periodic and stoichiometric cells of 168 atoms, with no surface and no hydrogen of their own. A learned potential cooled each from a melt, at 10 K/ps from 1,900 to 700 K, at no pressure. r²SCAN relaxed the cells to zero pressure, though a cube keeps a shear stress of about 1 GPa, and aged them: it put a vacancy (neutral, and +2) or a proton at each O, or a hydride beside each metal atom, relaxed, undid that and relaxed again, and kept any form that was over 0.04 eV lower with no O–O or metal–metal bond. A wider search can still find lower ones. A sputtered or ALD film isn't made so, and its structure may differ.", "known_errors": "At 14 sites of seven such defects in two compositions, r²SCAN's search was repeated with about twice the starts and paths. Two, of F and Cl in an O's place, found lower starts and hadn't ended. Of the others' 14 lowest barriers, eight stayed within 0.05 eV, and six fell, by 3 to 23%, so a lower hop is often missed. Converged again in cells four times as large, in r²SCAN at the lower cutoff, 13 barriers moved by 0.06 eV (root mean square; 4% of their mean), and one of them by about 20%. Another, which moves 26 atoms, didn't converge there. At the same structures, 94 r²SCAN barriers, none of them O₂'s, differed in VASP by 0.05 eV (root mean square; 4% of their mean), and the oxide ion's by 9%. Against the RPA at the same structures, 131 barriers of F, Cl, N₂ and the oxide ion differed by 8% in r²SCAN, 4% in HSE06, 5% in DD-PBE0 and 14% in HISS (root mean squares, over their mean of 1.3 eV). But 31 of a peroxide were on average 5% under the RPA's in r²SCAN, and 28% over it in HSE06, 33% in DD-PBE0 and 55% in HISS. These defects' prefactors weren't tested, and nor was the harmonic approximation.", "lab_check": "We know of no measured barrier or rate that is surely this defect's, so these values are unchecked.", "cell": {"atoms": "Ga48 Zn24 O96", "side_Å": 12.77, "film's_density_g/cm³": 5.08}, "site": "cell 2, site 156, an O that was chosen at random, apart from its cell's others", "charges": [{"charge": "−2", "start": {"it_is": "an oxide ion", "its_anions": [{"atom": "O", "its_metals_(and_how_many_O_each_has)": "Ga at 1.85 Å (4 O), Ga at 1.90 Å (5 O), Zn at 1.98 Å (5 O)", "Bader_charge_e": -1.31}]}, "other_charges'_lowest_forms,_with_electrons_at_the_conduction_edge": {"0": {"away_Å": 0.8, "over_this_start,_with_that_move_but_no_barrier_eV": {"r²SCAN": 3.1, "HSE06": 3.58, "DD-PBE0": 4.71, "HISS": 4.4, "HSE06, relaxed": 3.61}}, "−1": {"away_Å": 0.4, "over_this_start,_with_that_move_but_no_barrier_eV": {"r²SCAN": 1.63, "HSE06": 2.09, "DD-PBE0": 2.71, "HISS": 2.67, "HSE06, relaxed": 2.11}}}, "search": "22 relaxations at neighbouring places, 18 NEBs and 13 saddles, some of which may be the same", "hops": [{"hop": "the spare oxide ion moves on", "the_spare's_place_moves,_whichever_O_takes_it,_by_Å": 4.26, "saddles_on_the_way": 1, "film's_change": {"furthest_move": "O by 1.92 Å", "move_over_0.5_Å": "6 O, 4 Zn and 1 Ga", "bonds_broken": "3 Ga–O and 5 Zn–O", "bonds_made": "2 Ga–O and 6 Zn–O"}, "saddle": {"its_unstable_mode_moves_most": "O", "moving_O's_metals": "Ga at 1.87 Å (5 O), Ga at 1.94 Å (5 O)", "atoms_within_3.5_Å_of_the_moving_O_xyz": "O 0.00 0.00 0.00; Ga 0.11 -1.54 -1.04; Ga 0.85 -0.88 1.50; O 0.67 -2.48 0.42; Zn 1.92 1.14 -1.42; O 2.25 0.36 1.47; O 1.51 -0.97 -2.20; Ga 1.49 2.04 1.43; O -1.34 -1.54 -2.21; O -0.42 -0.47 2.99; O 1.54 2.68 -0.28; O -0.18 2.26 2.22; Zn -2.87 -1.11 1.36; O -2.18 1.54 -2.11", "imaginary_wavenumber_cm⁻¹": 121}, "end": {"it_is": "an oxide ion", "its_anions": [{"atom": "O", "its_metals_(and_how_many_O_each_has)": "Ga at 1.89 Å (5 O), Zn at 1.96 Å (4 O), Ga at 2.08 Å (5 O)", "Bader_charge_e": -1.32}]}, "end_over_the_start_eV": {"r²SCAN": 0.8, "HSE06": 0.8, "DD-PBE0": 0.77, "HISS": 0.64, "HSE06, relaxed": 0.8}, "barrier_eV": {"r²SCAN": 1.41, "HSE06": 1.47, "DD-PBE0": 1.51, "HISS": 1.54, "HSE06, relaxed": 1.47}, "barrier's_range_across_methods": {"eV": 0.13, "percent_of_their_mean": 9}, "repeats": [{"method": "Exact exchange with RPA correlation in our DFT code, on r²SCAN's orbitals, with a screening cutoff of 200 eV and at the same k-point and structures. The program warns of so coarse a mesh, but in one InGaZnO₄ cell a 2×2×2 one moved a level and two barriers of vacancies or H by under 0.01 eV (about 1% of a barrier).", "barrier_eV": 1.52}], "zero-point_change_eV": -0.04, "rates": {"100 °C": {"prefactor_THz": 190.0, "log10_of_the_rate_per_second": {"r²SCAN": -4.8, "HSE06": -5.5, "DD-PBE0": -6.1, "HISS": -6.6, "HSE06, relaxed": -5.5}, "range_in_decades": 1.7}, "250 °C": {"prefactor_THz": 180.0, "log10_of_the_rate_per_second": {"r²SCAN": 0.6, "HSE06": 0.1, "DD-PBE0": -0.3, "HISS": -0.6, "HSE06, relaxed": 0.1}, "range_in_decades": 1.2}, "400 °C": {"prefactor_THz": 180.0, "log10_of_the_rate_per_second": {"r²SCAN": 3.7, "HSE06": 3.3, "DD-PBE0": 2.9, "HISS": 2.7, "HSE06, relaxed": 3.3}, "range_in_decades": 1.0}}}, {"hop": "the spare oxide ion moves on", "the_spare's_place_moves,_whichever_O_takes_it,_by_Å": 5.15, "saddles_on_the_way": 2, "film's_change": {"furthest_move": "O by 2.14 Å", "move_over_0.5_Å": "4 O", "bonds_broken": "6 Ga–O and 1 Zn–O", "bonds_made": "4 Ga–O and 2 Zn–O"}, "saddle": {"its_unstable_mode_moves_most": "O", "moving_O's_metals": "Ga at 1.80 Å (4 O), Ga at 1.87 Å (5 O), Ga at 2.31 Å (5 O), Zn at 2.37 Å (5 O)", "atoms_within_3.5_Å_of_the_moving_O_xyz": "O 0.00 0.00 0.00; Ga -0.52 1.72 -0.09; Ga -0.20 -1.13 -1.47; Ga 2.30 0.11 -0.14; Zn -1.61 -1.22 1.24; O -0.43 -0.30 2.40; O 1.43 0.01 -2.04; O -1.76 -1.93 -0.54; O 2.35 -0.04 1.70; O 0.29 2.48 -1.60; Ga 1.17 -1.21 2.63; O 0.82 -2.66 -1.52; O -2.27 2.17 -0.58; O -0.01 3.00 1.09; O -1.21 -0.80 -3.01; O 2.88 1.82 -0.64", "imaginary_wavenumber_cm⁻¹": 124}, "end": {"it_is": "an oxide ion", "its_anions": [{"atom": "O", "its_metals_(and_how_many_O_each_has)": "Ga at 1.95 Å (5 O), Ga at 1.95 Å (5 O), Ga at 2.03 Å (5 O), Zn at 2.26 Å (5 O)", "Bader_charge_e": -1.34}]}, "end_over_the_start_eV": {"r²SCAN": 1.41, "HSE06": 1.39, "DD-PBE0": 1.39, "HISS": 1.44, "HSE06, relaxed": 1.39}, "barrier_eV": {"r²SCAN": 1.67, "HSE06": 1.67, "DD-PBE0": 1.68, "HISS": 1.72, "HSE06, relaxed": 1.67}, "barrier's_range_across_methods": {"eV": 0.06, "percent_of_their_mean": 3}, "zero-point_change_eV": -0.02, "rates": {"100 °C": {"prefactor_THz": 100.0, "log10_of_the_rate_per_second": {"r²SCAN": -8.6, "HSE06": -8.5, "DD-PBE0": -8.7, "HISS": -9.3, "HSE06, relaxed": -8.6}, "range_in_decades": 0.7}, "250 °C": {"prefactor_THz": 100.0, "log10_of_the_rate_per_second": {"r²SCAN": -2.1, "HSE06": -2.1, "DD-PBE0": -2.2, "HISS": -2.6, "HSE06, relaxed": -2.1}, "range_in_decades": 0.5}, "400 °C": {"prefactor_THz": 110.0, "log10_of_the_rate_per_second": {"r²SCAN": 1.5, "HSE06": 1.5, "DD-PBE0": 1.5, "HISS": 1.1, "HSE06, relaxed": 1.5}, "range_in_decades": 0.4}}}], "barriers_of_the_other_hops_that_were_found,_in_r²SCAN_at_the_lower_cutoff_eV": [2.32, 2.32]}, {"charge": "0", "start": {"it_is": "a peroxide ion", "bonds": ["O–O at 1.480 Å"], "its_anions": [{"atom": "O", "its_metals_(and_how_many_O_each_has)": "Ga at 1.86 Å (4 O), Ga at 1.92 Å (4 O)", "Bader_charge_e": -0.78}, {"atom": "O", "its_metals_(and_how_many_O_each_has)": "Ga at 2.04 Å (5 O), Zn at 2.11 Å (5 O)", "Bader_charge_e": -0.66}]}, "other_charges'_lowest_forms,_with_electrons_at_the_conduction_edge": {"−1": {"away_Å": 1.1, "over_this_start,_with_that_move_but_no_barrier_eV": {"r²SCAN": -1.47, "HSE06": -1.49, "DD-PBE0": -2.0, "HISS": -1.73, "HSE06, relaxed": -1.5}}, "−2": {"away_Å": 0.8, "over_this_start,_with_that_move_but_no_barrier_eV": {"r²SCAN": -3.1, "HSE06": -3.58, "DD-PBE0": -4.71, "HISS": -4.4, "HSE06, relaxed": -3.61}}}, "search": "36 relaxations at neighbouring places, 20 NEBs and 24 saddles, some of which may be the same", "hops": [{"hop": "the O–O bond passes to another pair of O", "saddles_on_the_way": 2, "film's_change": {"furthest_move": "O by 1.63 Å", "move_over_0.5_Å": "3 O", "bonds_broken": "2 Ga–O", "bonds_made": "2 Ga–O and 1 Zn–O"}, "saddle": {"its_unstable_mode_moves_most": "O", "bonds": ["O–O at 1.858 Å", "O–O at 2.083 Å"], "its_anions": [{"atom": "O", "its_metals_(and_how_many_O_each_has)": "Ga at 1.92 Å (5 O), Zn at 2.13 Å (5 O), Ga at 2.31 Å (5 O)", "Bader_charge_e": -0.93}, {"atom": "O", "its_metals_(and_how_many_O_each_has)": "Ga at 1.87 Å (4 O), Ga at 1.90 Å (5 O)", "Bader_charge_e": -1.1}, {"atom": "O", "its_metals_(and_how_many_O_each_has)": "Ga at 1.93 Å (5 O), Ga at 1.96 Å (5 O), Zn at 2.19 Å (5 O)", "Bader_charge_e": -0.77}], "moving_O's_metals": "Ga at 1.93 Å (5 O), Ga at 1.96 Å (5 O), Zn at 2.19 Å (5 O)", "atoms_within_3.5_Å_of_the_moving_O_xyz": "O 0.00 0.00 0.00; O -0.58 1.36 1.13; Ga 1.55 0.45 1.07; Ga -1.78 -0.10 0.80; O 0.40 -1.55 -1.33; Zn 0.72 1.00 -1.81; O 2.21 1.38 -0.47; O -1.21 1.01 -2.26; O -2.34 -1.39 -0.51; O 2.47 -1.12 0.71; Ga 1.49 -2.48 -0.13; O -1.65 -1.23 2.26; Ga -1.26 -2.36 -1.76; Ga -2.23 2.06 -1.18; O 0.13 -3.12 0.95; O -3.13 1.14 0.16; O 1.92 1.81 2.22", "imaginary_wavenumber_cm⁻¹": 236}, "end": {"it_is": "a peroxide ion", "bonds": ["O–O at 1.476 Å"], "its_anions": [{"atom": "O", "its_metals_(and_how_many_O_each_has)": "Ga at 1.95 Å (4 O), Ga at 1.98 Å (5 O)", "Bader_charge_e": -0.74}, {"atom": "O", "its_metals_(and_how_many_O_each_has)": "Ga at 2.05 Å (5 O), Ga at 2.15 Å (5 O), Zn at 2.17 Å (5 O)", "Bader_charge_e": -0.71}]}, "end_over_the_start_eV": {"r²SCAN": 0.07, "HSE06": 0.1, "DD-PBE0": 0.11, "HISS": 0.11, "HSE06, relaxed": 0.1}, "barrier_eV": {"r²SCAN": 0.92, "HSE06": 1.37, "DD-PBE0": 1.51, "HISS": 1.69, "HSE06, relaxed": 1.34}, "barrier's_range_across_methods": {"eV": 0.78, "percent_of_their_mean": 57}, "repeats": [{"method": "Exact exchange with RPA correlation in our DFT code, on r²SCAN's orbitals, with a screening cutoff of 200 eV and at the same k-point and structures. The program warns of so coarse a mesh, but in one InGaZnO₄ cell a 2×2×2 one moved a level and two barriers of vacancies or H by under 0.01 eV (about 1% of a barrier).", "barrier_eV": 0.99}], "zero-point_change_eV": -0.05, "rates": {"100 °C": {"prefactor_THz": 25.0, "log10_of_the_rate_per_second": {"r²SCAN": 1.0, "HSE06": -5.1, "DD-PBE0": -7.0, "HISS": -9.5, "HSE06, relaxed": -4.7}, "range_in_decades": 10.5}, "250 °C": {"prefactor_THz": 19.0, "log10_of_the_rate_per_second": {"r²SCAN": 4.5, "HSE06": 0.1, "DD-PBE0": -1.3, "HISS": -3.0, "HSE06, relaxed": 0.4}, "range_in_decades": 7.5}, "400 °C": {"prefactor_THz": 17.0, "log10_of_the_rate_per_second": {"r²SCAN": 6.4, "HSE06": 3.0, "DD-PBE0": 1.9, "HISS": 0.5, "HSE06, relaxed": 3.2}, "range_in_decades": 5.8}}, "notes": ["At the saddle, in DD-PBE0 and HISS, it's at least partly spin-polarised, though the structure was found without spin."]}], "barriers_of_the_other_hops_that_were_found,_in_r²SCAN_at_the_lower_cutoff_eV": [0.97, 1.33, 1.39, 2.16], "notes": ["r²SCAN's search found a way at about 0.88 eV on which its charge or spin doesn't stay in place, and which isn't counted.", "In r²SCAN, HSE06, DD-PBE0, HISS and relaxed HSE06, another charge's lowest form lies under the top of every hop that was found, so it may sooner change its charge in a film that has free electrons. Doing so in place may take more."]}], "note_on_the_runs": "A run of rough relaxations has up to four, with the time of all and the steps of the longest.", "run_times": ["rough r²SCAN relaxations of a search, in our DFT code, 15 runs (169 atoms): 352 to 1,452 s each on 4 vCPUs (AMD EPYC, AMD EPYC 9755, Intel Xeon).", "rough r²SCAN bands, with their saddles and descents, in our DFT code, 38 runs (169 atoms): 201 to 3,230 s each on 4 vCPUs (AMD EPYC, AMD EPYC 9755, Intel Xeon).", "r²SCAN saddle search and single point, in our DFT code, 3 runs (169 atoms): 340 to 410 s each on 8 vCPUs (AMD EPYC 9755, Intel Xeon 6975P-C).", "single points in HSE06, DD-PBE0, HISS, with the search for lower states, in our DFT code, 6 runs (169 atoms): 37 to 209 s each on one H100.", "HSE06 saddle search and single point, in our DFT code, 3 runs (169 atoms): 24 to 44 s each on one H100.", "r²SCAN relaxation and single point, in our DFT code, 3 runs (169 atoms): 212 to 249 s each on 8 vCPUs (AMD EPYC 9755).", "HSE06 relaxation and single point, in our DFT code, 3 runs (169 atoms): 21 to 23 s each on one H100.", "the whole cell's rough r²SCAN force constants, by finite differences, in our DFT code, 5 runs (169 atoms): 155 to 205 s each on one H100.", "single point with r²SCAN, then the RPA, in our DFT code, 4 runs (169 atoms): 85 to 98 s each on one H100."]}